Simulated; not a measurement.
{"property": "nucleation of a metal on a surface: a small cluster, flat against heaped", "metal": "Mn", "atoms": 4, "substrate": "monolayer MoTe₂", "series": ["Mn clusters on monolayer MoTe₂, by the number of atoms", "Clusters of 4 atoms on monolayer MoTe₂, by the metal", "Clusters of 4 Mn atoms, by the substrate"], "slab": "It's one free-standing layer. Its cell has 48 atoms.", "method": "Plane-wave PAW DFT, with a dipole correction, a 2×2 k-mesh and 0.03 eV of Gaussian smearing, from which the energies are extrapolated to none. r²SCAN+rVV10 (cutoff 510 eV) chose the structures. PBEsol (420 eV) and rev-vdW-DF2 (420 eV) relaxed those again wherever they give a value, with no wider search. Each of these has its own lattice constant. HSE06+D3(BJ) (420 eV) gives single points on r²SCAN+rVV10's structures. In the DFT code each final energy had a search for lower electronic states with collinear spins, which doesn't try every magnetic order. There is no spin–orbit, zero-point or thermal term, and no vibrations were calculated. The free atom is in each method's lowest state, which needn't be the real atom's.", "search": "The learned potentials PET-MAD-S v1.6.0 and PET-OMat-S v1.0.0 (with D3) and a third one relaxed 522 random, grown and altered starts, some of them as deep as the lone adatom, and any that split or came within 4.3 Å of its periodic image was dropped. r²SCAN+rVV10 at 450 eV on a 1×1 k-mesh shifted off Γ began to relax 24 of their low structures, and went on with 11, of which 5 had the full settings. A potential also chose some of the relaxations' steps, but every structure here ends on DFT's own forces (at most 0.06 eV/Å, or 0.08 in the other relaxed methods).", "definitions": "A cluster is heaped if an atom sits on top of others, or stands over 1.2 Å above one and clearly further from the slab, so an upright one counts. Any other is called flat, and can be tilted, puckered or even three-dimensional. Either may be a saddle. One under which a bond of the slab has parted counts apart, as reacted. Reactions, alloying and defects weren't searched for. But for their difference, the energies are of the lower of flat and heaped, and a positive binding is a gain.", "known_errors": "This method missed our own marks against measurements. In r²SCAN+rVV10, dimers' binding on metals had a median error of 47% (0.09 eV; always guessing the measured median gives 34%), too strong in 6 of 14, with the right sign in 10 of 11 changes over 0.1 eV. Lone atoms' binding, nearly all on metals, had a median error of 26% (0.53 eV; always guessing the measured median gives 15%), too strong in 21 of 26, with the right sign in 48 of 62 changes over 0.1 eV. Whether the flat cluster of six is the lower gave the observed wetting in 50 of 59 pairs, and wrongly said 'wets' in 9 and 'does not wet' in 0, while guessing that metals alone are wetted gets 50. No nitride, silica or passivated face was among these. A search of twice the effort from another seed, on 25 random pairs of this sort, ended over 0.1 eV lower for 8 of 129 structures and as much higher for 1 (by at most 1.2 eV, or 11% of that one's binding against free atoms). It found 6 forms that the first hadn't, and missed 3. With a denser mesh (and a metal one layer thicker) or a wider sheet, the binding per atom of 12 clusters of four against free atoms moved by at most 0.09 eV (2%). Heaped less flat moved by at most 0.11 eV (10% of its mean size), but for one case whose new search missed the lowest heap, by 2.0 eV.", "doubts": ["Some of these results are doubtful; see the notes after them."], "energies_eV": {"heaped less flat, for the whole cluster (positive if flat is lower)": {"r²SCAN+rVV10": -0.05, "PBEsol": -0.38, "rev-vdW-DF2": -0.28, "HSE06+D3(BJ)": 0.29}, "binding per atom, against lone adatoms": {"r²SCAN+rVV10": -0.83, "PBEsol": -1.31, "rev-vdW-DF2": -1.22, "HSE06+D3(BJ)": -0.32}, "binding of the last atom, against a lone adatom": {"r²SCAN+rVV10": -0.32, "PBEsol": -2.1, "rev-vdW-DF2": -1.81}, "binding per atom, against free atoms": {"r²SCAN+rVV10": 1.59, "PBEsol": 2.07, "rev-vdW-DF2": 1.62, "HSE06+D3(BJ)": 1.47}, "binding against two clusters, of 2 and 2 atoms": {"r²SCAN+rVV10": -0.4, "HSE06+D3(BJ)": 0.73}}, "agreement_on_the_sign": {"heaped less flat, for the whole cluster (positive if flat is lower)": "the methods disagree", "binding per atom, against lone adatoms": "all 4 methods agree"}, "reacted_over_the_lowest_intact_in_r²SCAN+rVV10_eV": -4.32, "structures_in_r²SCAN+rVV10": {"surface_cell_ang": [[14.16, 0.0], [7.08, 12.26]], "flat": {"shape": "planar", "raised_atoms": 0, "distances_between_neighbours_ang": [2.66, 2.68, 2.69, 2.69, 2.73], "each_atom's_nearest_in_the_slab_ang": ["Te 2.82, Te 2.89", "Te 2.90, Te 3.16", "Te 2.86, Te 3.19", "Te 2.74, Te 2.78, Te 2.90"], "heights_over_the_clean_slab's_highest_atom_but_H_ang": [2.08, 2.38, 2.38, 1.8], "largest_move_of_a_slab_atom_but_H_ang": 0.25, "bader_charge_e": 1.35, "atoms'_Hirshfeld_moments_muB": [-4.5, 4.6, -4.5, 4.4], "moment_of_the_cell_muB": 2.0, "highest_filled_and_lowest_empty_level_on_the_mesh_from_the_vacuum_eV": [-3.94, -3.49], "binding_within_the_cluster_lifted_off_and_frozen_eV": 3.38, "binding_of_that_frozen_cluster_to_the_slab_eV": 2.94, "distance_to_its_periodic_image_ang": 10.4, "atoms_from_its_middle_ang": ["Mn 1.95 1.22 -0.08", "Mn 0.72 -1.15 0.22", "Mn -0.72 1.11 0.22", "Mn -1.95 -1.18 -0.36"], "nearest_slab_atoms_ang": ["Te -1.98 -3.23 -2.17", "Te -3.78 -0.08 -2.14", "Te 1.58 2.96 -2.27", "Te -0.14 -0.06 -2.33", "Te 3.33 -0.09 -2.25", "Te 1.56 -3.22 -2.02", "Te -1.99 2.98 -2.02"]}, "heaped": {"shape": "three-dimensional", "raised_atoms": 1, "distances_between_neighbours_ang": [2.64, 2.65, 2.65, 2.87, 2.87, 2.88], "each_atom's_nearest_in_the_slab_ang": ["Te 2.74, Te 2.95, Te 2.95", "Te 2.76, Te 2.99, Te 2.99", "Te 2.76, Te 2.99, Te 3.00", "Te 4.26"], "heights_over_the_clean_slab's_highest_atom_but_H_ang": [1.9, 1.97, 1.98, 4.0], "largest_move_of_a_slab_atom_but_H_ang": 0.26, "bader_charge_e": 1.1, "atoms'_Hirshfeld_moments_muB": [4.4, 4.5, 4.5, -4.8], "moment_of_the_cell_muB": 8.0, "highest_filled_and_lowest_empty_level_on_the_mesh_from_the_vacuum_eV": [-4.01, -3.69], "binding_within_the_cluster_lifted_off_and_frozen_eV": 4.18, "binding_of_that_frozen_cluster_to_the_slab_eV": 2.19, "distance_to_its_periodic_image_ang": 11.3, "atoms_from_its_middle_ang": ["Mn -1.42 -0.82 -0.56", "Mn 1.45 -0.83 -0.49", "Mn 0.01 1.67 -0.49", "Mn -0.04 -0.03 1.54"], "nearest_slab_atoms_ang": ["Te 0.06 0.04 -2.71", "Te -1.76 -3.07 -2.43", "Te -3.54 0.01 -2.43", "Te 3.55 0.01 -2.45", "Te 1.77 3.08 -2.46", "Te 1.78 -3.12 -2.38", "Te -1.82 3.11 -2.39"]}, "reacted": {"shape": "planar", "distances_between_neighbours_ang": [2.77, 2.78, 2.88, 2.9], "each_atom's_nearest_in_the_slab_ang": ["Te 2.61, Te 2.65, Te 2.69, Mo 2.71, Mo 2.82, Mo 2.83", "Te 2.65, Te 2.67, Te 2.72, Te 2.79, Mo 2.83, Mo 2.84", "Mo 2.49, Te 2.55, Mo 2.57, Te 2.58, Te 2.70, Te 2.72", "Mo 2.44, Mo 2.45, Te 2.54, Te 2.62, Te 2.70, Mo 2.70"], "heights_over_the_clean_slab's_highest_atom_but_H_ang": [-0.41, -0.95, -0.67, -0.82], "slab_bonds_parted": {"Mo–Te": 6}, "largest_move_of_a_slab_atom_but_H_ang": 1.62, "bader_charge_e": 2.04, "atoms'_Hirshfeld_moments_muB": [3.5, -3.4, 3.1, -2.4], "moment_of_the_cell_muB": 2.0, "highest_filled_and_lowest_empty_level_on_the_mesh_from_the_vacuum_eV": [-4.66, -4.42], "distance_to_its_periodic_image_ang": 8.4, "atoms_from_its_middle_ang": ["Mn 0.34 -0.60 0.30", "Mn -0.99 1.77 -0.24", "Mn 1.77 1.89 0.04", "Mn -1.12 -3.07 -0.11"], "nearest_slab_atoms_ang": ["Mo -3.21 -3.19 -1.37", "Mo 1.07 -2.89 -1.18", "Mo 0.80 3.76 -1.28", "Te -1.37 -1.63 1.97", "Te 0.42 1.32 2.13", "Mo 2.62 -0.23 -1.13", "Te 4.18 1.22 0.66", "Te 0.59 -4.91 0.66", "Te -3.34 1.46 0.97", "Te 0.61 1.24 -2.30", "Te 2.57 -1.98 0.92", "Te -1.14 -1.86 -2.52", "Mo -2.38 -0.70 -0.43", "Te -1.16 4.34 0.63", "Te 2.37 4.44 0.79", "Te -3.00 -4.89 0.71", "Mo -3.16 3.42 -1.04", "Mo 4.03 3.43 -1.14", "Te -2.84 1.13 -2.50", "Mo -1.30 -5.89 -1.16"]}}, "states_in_HSE06+D3(BJ)": {"flat": {"moment_of_the_cell_muB": 2.0, "highest_filled_and_lowest_empty_level_on_the_mesh_from_the_vacuum_eV": [-4.05, -3.25]}, "heaped": {"moment_of_the_cell_muB": 8.0, "highest_filled_and_lowest_empty_level_on_the_mesh_from_the_vacuum_eV": [-4.19, -3.51]}, "clean slab": {"band_edges_from_the_vacuum_on_a_3x3_mesh_through_Gamma_eV": [-5.21, -3.7]}, "D3's_part_of_heaped_less_flat_which_can_jump_with_coordination_eV": 0.16}, "lone_adatom": {"binding_against_the_free_atom_eV": {"r²SCAN+rVV10": 2.42, "PBEsol": 3.38, "rev-vdW-DF2": 2.84, "HSE06+D3(BJ)": 1.79}, "in_r²SCAN+rVV10": {"each_atom's_nearest_in_the_slab_ang": ["Mo 2.40, Mo 2.40, Mo 2.40, Te 2.70, Te 2.70, Te 2.70"], "heights_over_the_clean_slab's_highest_atom_but_H_ang": [-1.79], "largest_move_of_a_slab_atom_but_H_ang": 0.35, "bader_charge_e": 0.43, "atoms'_Hirshfeld_moments_muB": [2.6], "moment_of_the_cell_muB": 3.0, "highest_filled_and_lowest_empty_level_on_the_mesh_from_the_vacuum_eV": [-4.53, -3.94]}}, "free_atom's_unpaired_electrons": {"r²SCAN+rVV10": 5.0, "PBEsol": 5.0, "rev-vdW-DF2": 5.0, "HSE06+D3(BJ)": 5.0}, "clean_slab_in_r²SCAN+rVV10": {"band_edges_from_the_vacuum_on_a_3x3_mesh_through_Gamma_eV": [-5.07, -3.9]}, "other_runs": "Those of the lone adatom, the clean slab and the other references are in this pair's record of two atoms, and each smaller cluster's in its own.", "notes_on_the_results": {"doubts": ["The lone adatom lies 1.8 Å below the slab's highest atom but H, and so in the surface or a hollow of it.", "An atom of the heaped cluster of 3 lies 2.1 Å below the slab's highest atom but H, and so in the surface or a hollow of it.", "In r²SCAN+rVV10 the lone adatom has sunk into the surface, while 4 of the 4 atoms of the cluster that the energies use lie over 1.5 Å higher. So its bindings against lone adatoms include the cost of bringing those up, and don't say how atoms bind when they meet on top of the surface.", "With 2, 3 and 4 Mn a reacted structure lies lower in r²SCAN+rVV10, so the intact ones that the energies use are only metastable."]}, "run_times": ["relaxations with a learned potential, and not DFT, 5 runs (52 atoms): 1 to 10 s each on one shared H100.", "search for a cluster's structures on the learned potential PET-MAD-S v1.6.0 (52 atoms): 179 s on 8 vCPUs (Intel Xeon).", "search for a cluster's structures on the learned potential PET-OMat-S v1.0.0 (52 atoms): 172 s on 8 vCPUs (Intel Xeon).", "r²SCAN+rVV10 points of a first look at a cluster, in the DFT code, 9 runs (52 atoms): 14 to 31 s each on one H100.", "r²SCAN+rVV10 points of a first look at a cluster (first steps chosen on PET-MAD-S v1.6.0, corrected to them), in the DFT code, 7 runs (52 atoms): 22 to 29 s each on one H100.", "r²SCAN+rVV10 points of a first look at a cluster (first steps chosen on PET-OMat-S v1.0.0, corrected to them), in the DFT code, 8 runs (52 atoms): 19 to 43 s each on one H100.", "r²SCAN+rVV10 points that relax a cluster, in the DFT code, 4 runs (52 atoms): 9 to 18 s each on one H100.", "r²SCAN+rVV10 points that relax a cluster (first steps chosen on PET-OMat-S v1.0.0, corrected to them), in the DFT code, 6 runs (52 atoms): 14 to 60 s each on one H100.", "r²SCAN+rVV10 points that relax a cluster, with the search for lower states, in the DFT code (52 atoms): 201 s on one H100.", "r²SCAN+rVV10 points that relax a cluster, with the search for lower states (first steps chosen on PET-OMat-S v1.0.0, corrected to them), in the DFT code, 4 runs (52 atoms): 40 to 73 s each on one H100.", "search for a cluster's structures at the lone adatom's depth, on the learned potential PET-MAD-S v1.6.0, 2 runs (52 atoms): 112 to 148 s each on 16 vCPUs (AMD EPYC).", "search for a cluster's structures at the lone adatom's depth, on the learned potential PET-OMat-S v1.0.0, 2 runs (52 atoms): 60 to 73 s each on 16 vCPUs (AMD EPYC, Intel Xeon).", "r²SCAN+rVV10 points that relax a cluster (first steps chosen on PET-MAD-S v1.6.0, corrected to them), in the DFT code (52 atoms): 25 s on one H100.", "PBEsol points that relax a cluster, with the search for lower states, in the DFT code (52 atoms): 44 s on one H100.", "rev-vdW-DF2 points that relax a cluster, with the search for lower states, in the DFT code (52 atoms): 56 s on one H100.", "HSE06+D3(BJ) single point of a cluster on its slab, with the search for lower states, in the DFT code, 2 runs (52 atoms): 121 to 129 s each on one H100.", "r²SCAN+rVV10 single points of a cluster lifted off its slab, with the search for lower states, in the DFT code, 2 runs (4 atoms): 11 to 16 s each on one H100.", "PBEsol points that relax a cluster, with the search for lower states (first steps chosen on PET-OMat-S v1.0.0, corrected to them), in the DFT code (52 atoms): 34 s on one H100.", "rev-vdW-DF2 points that relax a cluster, with the search for lower states (first steps chosen on PET-OMat-S v1.0.0, corrected to them), in the DFT code (52 atoms): 42 s on one H100."]}